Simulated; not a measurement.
{"material": "Pm-3n Nb₃Au(100) on C222₁ Y₃TaO₇(010)", "family": "metals on semiconductors and insulators", "design": {"substrate": "Y3TaO7", "film": "Nb3Au", "fit": 1}, "method": "One abrupt interface between two stoichiometric slabs in vacuum, at 0 K, with the film strained to the substrate. Indices are on the axes of each space group's standard setting. Each crystal was relaxed beforehand in r²SCAN+rVV10 in VASP. The learned potential PET-MAD ranked its faces and endings, and with D3 chose the arrangement, and but for magnetic metals and some other magnets set the film's thinning and inner displacements and each slab's far face, which DFT holds as they are. r²SCAN+rVV10 in our DFT code (PAW, 480 eV, dipole correction) relaxed up to 6 Å on each side of the interface, and the same atoms of each slab alone, for up to three pairs of endings. The values are those of the pair with the highest work of separation less the cost of its two cuts, which is the potential's less what the bare slabs gain in DFT. Band edges are those of the unstrained bulk crystals in HSE06, plus any spin–orbit shift from r²SCAN in VASP, lined up by the atoms' potentials in each slab's middle, and followed to the interface along any field there.", "check_against_measurements": {"summary": "The barriers were compared with published measurements on 249 pairs, whatever face was measured and with a pair's two barriers related by its measured gap, and were 0.45 eV off for electrons and 0.53 for holes (root mean square), with the largest misses on wide gaps. Their differences between two substrates under one metal beat predicting none, though for electrons only narrowly without the gaps of over 5 eV, but those between two metals on one substrate didn't: they were 0.44 eV off against 0.38, though 70% of those measured at 0.2 eV or more had the right sign. The works were compared with those of 62 pairs, mostly from liquid drops on ceramics or glass and then raised by 28% (the median by which the solid metals' calculated surface energies exceed their liquids' measured surface tensions), and were 0.76 J/m² too high on average, most of all on nitrides, SiC and diamond, and their differences were worse than predicting none (1.04 against 0.54 J/m²). The dipole is unchecked. Where two metals' barriers were calculated to differ by 0.65 eV or more, the measured difference was typically a third of that, so a ranking of metals is the calculation's, and may not hold in real contacts. The 25 electron barriers that were calculated at 0.6 eV or less, with 1.5 eV or more for holes, were 0.5 eV too low on average. About a fifth of the library was added after this comparison: most of its magnets, ordered alloys and semimetals, every crystal of over 24 atoms, and those with Pr, Nd or a noble gas. Eleven electron barriers with those metals, seven of them Cr's, were then 0.77 eV off, or 0.43 without Cr on BN, which was 2.2 eV too low. Three more were stopped unfinished.", "properties": {"electron barrier": {"bar": "missed, with an error in a change of substrate of 0.63 eV, against a bar of 0.40 and 1.31 for predicting no change", "least_change_taken_as_resolved": "0.65 eV"}, "hole barrier": {"bar": "missed, with an error in a change of substrate of 0.80 eV, against a bar of 0.40 and 1.71 for predicting no change", "least_change_taken_as_resolved": "0.8 eV"}}, "failed": {"a barrier's change between two metals on one substrate": "an error of 0.44 eV, against a bar of 0.40 and 0.38 for predicting no change", "work of separation": "an error in a change of 1.04 J/m², against a bar of 0.45 and 0.54 for predicting no change"}}, "known_limit": "Against measurements of liquid metals on crystals with a gap, this method's works of separation did worse than predicting no change. They are those of ideal, clean faces, and can be many times the measured ones, above all on diamond, SiC and nitrides.", "warnings": ["Nothing tests how far the two crystals would react in time, or whether this interface could be grown. Other faces, endings or oxygen contents can give very different values."], "caution": "Some of these results are doubtful; see the notes after them.", "substrate": {"formula": "Y3TaO7", "space_group": "C222_1", "lattice_lengths_A": [7.451, 10.467, 7.424], "face": "(010)", "cells_in_the_ending": 1, "outer_planes_before_relaxing": "O, Y₂ at 1.3 Å, O₅ at 2.5 Å (the cut goes through a plane of O₆, and leaves it partly filled, with O)", "on_the_relaxed_bare_face": "each element's outermost atom lies at a depth of 0.0 Å for O, 1.3 Å for Y and 3.5 Å for Ta", "hse06_gap_eV": 5.07, "r2scan_rvv10_gap_without_spin_orbit_coupling_eV": 4.06, "spin_orbit_coupling_included": true, "bare_ionisation_energy_eV": 7.04, "bare_electron_affinity_eV": 1.97}, "film": {"formula": "Nb3Au", "space_group": "Pm-3n", "lattice_lengths_A": [5.203, 5.203, 5.203], "face": "(100)", "cells_in_the_ending": 1, "outer_planes_before_relaxing": "Nb, Nb₂Au at 1.3 Å, Nb at 2.6 Å", "on_the_relaxed_bare_face": "each element's outermost atom lies at a depth of 0.0 Å for Nb and 0.9 Å for Au", "note": "The lattice lengths are the unstrained crystal's, and the bare levels the strained film's.", "bare_work_function_eV": 3.92}, "fit": "2 cells of Nb₃Au(100) on 1 of Y₃TaO₇(010), with [01-1] along [001], in 55.3 Å² and 128 atoms; the film is strained by +1.3% and +0.9% in the plane and −0.4% along its normal", "values": {"electron_barrier_eV": 0.88, "hole_barrier_eV": 4.18, "work_of_separation_J_per_m2": 1.64, "shortest_distance_across_A": 2.17, "interface_dipole_eV": 1.07}, "standard_errors": {}, "definitions": {"electron_barrier_eV": "The substrate's conduction edge less the Fermi level.", "hole_barrier_eV": "The Fermi level less the substrate's valence edge.", "work_of_separation_J_per_m2": "The energy to part the interface into two relaxed slabs, with the film still strained.", "shortest_distance_across_A": "The shortest distance between an atom of the substrate and one of the film.", "interface_dipole_eV": "How far joining raises the film's levels against the substrate's, from where a common vacuum level puts them."}, "search": ["the learned potential PET-MAD, with D3's dispersion, relaxed 32 placings of 2 pairs of endings, and has a work of separation of 1.81 J/m² for this one", "Y₃TaO₇ ends, before relaxing and in one cell of its face, in O, Y₂ at 1.3 Å, O₅ at 2.5 Å (the cut goes through a plane of O₆, and leaves it partly filled, with O)", "Nb₃Au ends, before relaxing and in one cell of its face, in Nb, Nb₂Au at 1.3 Å, Nb at 2.6 Å"], "other_endings": ["in the same DFT with Nb₃Au ending in Nb₂Au, Nb at 1.3 Å, Nb₂Au at 2.6 Å, which ranks 0.15 J/m² behind: electron barrier 1.75 eV, hole barrier 3.32 eV, dipole +0.79 eV and work of separation 1.49 J/m², with a bare work function of 4.51 eV for Nb₃Au and Nb–O nearest across (its joined cell's furthest atom, of O, moved 0.33 Å)"], "bonding": "shortest distance across 2.17 Å (Nb–O, the film's atom first); contacts within 1.17 times their covalent radii and 0.7 Å of both atoms' shortest: Nb–O 9.0 per nm² at 2.17–2.32 Å, Nb–Y 3.6 per nm² at 3.00–3.54 Å, Au–Y 3.6 per nm² at 3.05–3.14 Å", "structure": {"cell_A": [[7.424, 0.0, 0.0], [0.0, 7.451, 0.0], [0.0, 0.0, 48.0]], "symbols": "O Y Y O O O O O O Y Y Ta Ta O O O O O O O Y Y Y Y O O O O O O O Y Y Ta Ta O O O O O O O Y Y Y Y O O O O O O O Y Y Ta Ta O O O O O O O Y Y Y Y O O O O O O O Y Y Ta Ta O O O O O O Y Y O Nb Nb Au Nb Nb Nb Au Nb Nb Nb Au Nb Nb Nb Au Nb Nb Nb Au Nb Nb Nb Au Nb Nb Nb Au Nb Nb Nb Au Nb Nb Nb Au Nb Nb Nb Au Nb", "substrate_atoms": 88, "positions_from_the_learned_potential_A": [[1.86, 7.44, 6.81], [1.82, 5.82, 8.09], [1.9, 1.61, 8.09], [1.86, 3.72, 8.83], [7.25, 5.87, 9.14], [3.88, 1.57, 9.13], [3.83, 5.86, 9.1], [7.31, 1.58, 9.09], [1.86, 7.45, 9.71], [3.6, 3.93, 10.36], [0.11, 3.52, 10.36], [3.77, 0.02, 10.27], [7.37, 7.42, 10.27], [5.57, 7.45, 11.04], [0.18, 1.53, 11.65], [3.53, 5.93, 11.65], [3.42, 1.3, 11.73], [0.3, 6.17, 11.74], [5.57, 3.73, 11.45], [1.85, 3.73, 11.71], [5.52, 1.73, 12.75], [5.62, 5.72, 12.75], [1.8, 1.94, 13.12], [1.91, 5.51, 13.12], [5.57, 0.0, 14.12], [1.86, 0.0, 14.22], [7.12, 2.35, 14.23], [4.02, 5.1, 14.23], [3.9, 2.2, 14.28], [7.24, 5.25, 14.28], [1.86, 3.73, 14.86], [3.71, 0.19, 15.57], [0.0, 7.26, 15.57], [3.71, 3.73, 15.57], [0.0, 3.72, 15.57], [5.57, 3.73, 16.27], [0.19, 5.25, 16.86], [3.52, 2.2, 16.86], [3.4, 5.1, 16.9], [0.31, 2.35, 16.9], [5.57, 0.0, 16.92], [1.86, 0.0, 17.02], [5.51, 5.46, 18.0], [5.62, 1.99, 18.0], [1.8, 5.72, 18.37], [1.91, 1.73, 18.37], [5.57, 3.73, 19.35], [1.86, 3.73, 19.45], [7.12, 6.08, 19.47], [4.02, 1.37, 19.47], [3.9, 5.93, 19.51], [7.24, 1.52, 19.51], [1.86, 0.0, 20.1], [3.71, 3.92, 20.8], [0.0, 3.53, 20.8], [3.71, 0.01, 20.8], [0.0, 7.44, 20.8], [5.57, 0.0, 21.51], [0.19, 1.52, 22.09], [3.52, 5.93, 22.09], [3.4, 1.37, 22.14], [0.31, 6.08, 22.14], [5.57, 3.73, 22.15], [1.86, 3.73, 22.25], [5.5, 1.78, 23.21], [5.63, 5.68, 23.18], [1.8, 2.0, 23.59], [1.92, 5.45, 23.58], [5.54, 7.44, 24.56], [1.85, 7.44, 24.84], [7.09, 2.48, 24.64], [4.06, 4.96, 24.63], [3.9, 2.18, 24.81], [7.23, 5.27, 24.76], [1.86, 3.75, 25.33], [3.79, 0.21, 25.96], [7.31, 7.22, 25.9], [3.69, 3.78, 26.08], [0.04, 3.71, 26.08], [5.58, 3.72, 26.73], [0.14, 5.37, 27.42], [3.53, 2.09, 27.45], [3.47, 5.36, 27.16], [0.3, 2.15, 27.16], [5.57, 7.43, 27.27], [5.34, 5.51, 28.35], [5.83, 1.89, 28.24], [4.7, 3.56, 29.41], [0.45, 1.13, 41.08], [5.94, 3.08, 41.08], [1.34, 3.97, 41.19], [3.19, 2.1, 40.08], [0.4, 3.02, 38.67], [2.26, 4.9, 38.67], [1.33, 0.24, 38.6], [3.19, 2.1, 37.43], [0.4, 1.16, 36.09], [5.97, 3.02, 36.09], [1.33, 3.96, 36.09], [3.17, 2.08, 34.84], [0.43, 3.0, 33.53], [2.24, 4.89, 33.53], [1.33, 0.2, 33.55], [3.26, 2.06, 32.23], [0.45, 1.21, 31.04], [5.91, 3.03, 31.14], [1.27, 3.93, 30.85], [2.98, 2.16, 29.59], [4.16, 4.85, 41.08], [2.23, 6.8, 41.08], [5.05, 0.24, 41.19], [6.9, 5.83, 40.08], [4.11, 6.74, 38.67], [5.97, 1.17, 38.67], [5.05, 3.96, 38.6], [6.9, 5.82, 37.43], [4.11, 4.89, 36.09], [2.26, 6.74, 36.09], [5.04, 0.23, 36.09], [6.9, 5.82, 34.78], [4.14, 6.72, 33.48], [6.0, 1.12, 33.47], [5.08, 3.96, 33.59], [6.89, 5.86, 31.98], [3.97, 4.71, 31.12], [2.45, 6.9, 31.06], [5.13, 0.21, 30.71], [0.64, 6.21, 29.5]], "relaxed_positions_A": [[1.86, 7.44, 6.81], [1.82, 5.82, 8.09], [1.9, 1.61, 8.09], [1.86, 3.72, 8.83], [7.25, 5.87, 9.14], [3.88, 1.57, 9.13], [3.83, 5.86, 9.1], [7.31, 1.58, 9.09], [1.86, 7.45, 9.71], [3.6, 3.93, 10.36], [0.11, 3.52, 10.36], [3.77, 0.02, 10.27], [7.37, 7.42, 10.27], [5.57, 7.45, 11.04], [0.18, 1.53, 11.65], [3.53, 5.93, 11.65], [3.42, 1.3, 11.73], [0.3, 6.17, 11.74], [5.57, 3.73, 11.45], [1.85, 3.73, 11.71], [5.52, 1.73, 12.75], [5.62, 5.72, 12.75], [1.8, 1.94, 13.12], [1.91, 5.51, 13.12], [5.57, 0.0, 14.12], [1.86, 0.0, 14.22], [7.12, 2.35, 14.23], [4.02, 5.1, 14.23], [3.9, 2.2, 14.28], [7.24, 5.25, 14.28], [1.86, 3.73, 14.86], [3.71, 0.19, 15.57], [0.0, 7.26, 15.57], [3.71, 3.73, 15.57], [0.0, 3.72, 15.57], [5.57, 3.73, 16.27], [0.19, 5.25, 16.86], [3.52, 2.2, 16.86], [3.4, 5.1, 16.9], [0.31, 2.35, 16.9], [5.57, 0.0, 16.92], [1.86, 0.0, 17.02], [5.51, 5.46, 18.0], [5.62, 1.99, 18.0], [1.8, 5.72, 18.37], [1.91, 1.73, 18.37], [5.57, 3.73, 19.35], [1.86, 3.73, 19.45], [7.12, 6.08, 19.47], [4.02, 1.37, 19.47], [3.9, 5.93, 19.51], [7.24, 1.52, 19.51], [1.86, 0.0, 20.1], [3.71, 3.92, 20.8], [0.0, 3.53, 20.8], [3.71, 0.01, 20.8], [0.0, 7.44, 20.8], [5.57, 0.0, 21.51], [0.19, 1.52, 22.09], [3.52, 5.93, 22.09], [3.4, 1.37, 22.14], [0.31, 6.08, 22.14], [5.57, 3.73, 22.15], [1.86, 3.73, 22.25], [5.49, 1.78, 23.24], [5.63, 5.68, 23.21], [1.78, 2.01, 23.63], [1.93, 5.44, 23.62], [5.54, 7.45, 24.57], [1.85, 7.45, 24.83], [7.08, 2.55, 24.58], [4.06, 4.89, 24.57], [3.87, 2.17, 24.79], [7.25, 5.28, 24.75], [1.86, 3.75, 25.36], [3.77, 0.23, 26.01], [7.31, 7.21, 25.93], [3.71, 3.76, 26.08], [0.03, 3.74, 26.09], [5.58, 3.72, 26.75], [0.11, 5.36, 27.4], [3.55, 2.14, 27.42], [3.47, 5.37, 27.09], [0.28, 2.12, 27.07], [5.56, 7.43, 27.28], [5.27, 5.52, 28.4], [5.87, 1.87, 28.27], [4.75, 3.51, 29.43], [0.49, 1.09, 41.12], [5.99, 3.04, 41.12], [1.39, 3.94, 41.23], [3.24, 2.07, 40.12], [0.44, 2.99, 38.71], [2.31, 4.86, 38.71], [1.38, 0.2, 38.64], [3.24, 2.06, 37.47], [0.45, 1.13, 36.13], [6.02, 2.98, 36.13], [1.38, 3.92, 36.13], [3.2, 2.06, 34.89], [0.47, 2.94, 33.54], [2.29, 4.86, 33.52], [1.38, 0.16, 33.57], [3.3, 2.04, 32.24], [0.5, 1.16, 31.08], [5.99, 3.04, 31.16], [1.29, 3.9, 30.84], [3.02, 2.21, 29.6], [4.21, 4.82, 41.12], [2.28, 6.77, 41.12], [5.1, 0.21, 41.23], [6.95, 5.79, 40.12], [4.16, 6.71, 38.71], [6.02, 1.14, 38.71], [5.09, 3.93, 38.64], [6.95, 5.79, 37.47], [4.16, 4.86, 36.13], [2.31, 6.71, 36.13], [5.09, 0.2, 36.13], [6.94, 5.77, 34.86], [4.17, 6.71, 33.52], [6.04, 1.08, 33.51], [5.12, 3.91, 33.65], [6.87, 5.78, 32.06], [4.02, 4.67, 31.19], [2.43, 6.81, 31.07], [5.14, 0.19, 30.71], [0.55, 6.18, 29.52]], "largest_force_eV_per_A": 0.051}, "notes_on_the_results": {"warnings": ["Y₃TaO₇'s bare levels, and so the dipole, are those of its partly filled plane, and may be far from a real surface's. So may the line-up, where the crystals hardly bond."]}, "run_times": ["structure search with the learned potential PET-MAD and D3 (128 atoms): 311 s on 16 vCPUs (AMD EPYC).", "r²SCAN+rVV10 potentials and edges of a bulk crystal in our DFT code (22 atoms): 15 s on 16 vCPUs (AMD EPYC).", "HSE06 band edges of a bulk crystal in our DFT code (22 atoms): 13 s on 60 vCPUs (AMD EPYC).", "r²SCAN+rVV10 relaxation of a slab in our DFT code, 5 runs (40 to 128 atoms): 39 to 519 s each on 16 vCPUs (AMD EPYC, Intel Xeon).", "r²SCAN+rVV10 single point of a slab in our DFT code, 5 runs (40 to 128 atoms): 33 to 324 s each on 16 vCPUs (AMD EPYC)."]}